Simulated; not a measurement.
{"material": "P-4m2 InGaSb₂(100) [zincblende (110)] on I-42d ZnGeP₂(110)", "family": "junctions of semiconductors and insulators", "design": {"substrate": "ZnGeP2", "film": "InGaSb2", "fit": 1}, "method": "One abrupt interface between two stoichiometric slabs in vacuum, at 0 K, with the film strained to the substrate. Indices are on the axes of each space group's standard setting. Each crystal was relaxed beforehand in r²SCAN+rVV10 in VASP. The learned potential PET-MAD ranked its faces and endings, and with D3 chose the arrangement, and but for magnetic metals and some other magnets set the film's thinning and inner displacements and each slab's far face, which DFT holds as they are. r²SCAN+rVV10 in our DFT code (PAW, 480 eV, dipole correction) relaxed up to 6 Å on each side of the interface, and the same atoms of each slab alone, for up to three pairs of endings. The values are those of the pair with the highest work of separation less the cost of its two cuts, which is the potential's less what the bare slabs gain in DFT. Band edges are those of the unstrained bulk crystals in HSE06, plus any spin–orbit shift from r²SCAN in VASP, lined up by the atoms' potentials in each slab's middle, and followed to the interface along any field there.", "check_against_measurements": {"summary": "The valence offsets were compared with published measurements on 103 pairs, whatever face was measured, and the conduction offsets on 40, many of them derived from measured gaps. They were 0.91 and 0.93 eV off (root mean square). Half of the valence offsets were within 0.38 eV, but 19 missed by over 1 eV, and the worst by 3.9 eV. Sorted afterwards, those with a face that is said to be made neutral by a partly filled plane, or with a warning of a field, did no better than predicting no change, and those with a gap of over 6 eV were about 1.2 eV off. The work and the dipole are unchecked. About a fifth of the library was added after this comparison: most of its magnets, ordered alloys and semimetals, every crystal of over 24 atoms, and those with Pr, Nd or a noble gas.", "properties": {"valence offset": {"bar": "missed, with a mean error in a change of 0.92 eV, against a bar of 0.35 and 1.76 for predicting no change", "least_change_taken_as_resolved": "0.95 eV"}, "conduction offset": {"bar": "missed, with a mean error in a change of 0.70 eV, against a bar of 0.35 and 1.42 for predicting no change", "least_change_taken_as_resolved": "0.95 eV"}}}, "known_limit": "Our DFT code often warns that a k-mesh, which is shifted off Γ, lacks the crystal's symmetry. For 107 bulk crystals with that warning, the HSE06 gaps were within 0.1 eV of VASP's. Its effect on the slabs is untested.", "warnings": ["Under this face, InGaSb₂'s ordered cell has planes with unlike shares of In and Ga, where a random alloy's are alike. So its bare levels and the values belong to this ordering and ending, and needn't be the alloy's.", "InGaSb₂ is a small ordered cell, which stands for a crystal whose mixed atoms are usually disordered. Its gap and band edges may differ from a random one's by a few tenths of an eV.", "Nothing tests how far the two crystals would react in time, or whether this interface could be grown. Other faces, endings or oxygen contents can give very different values."], "caution": "Some of these results are doubtful; see the notes after them.", "substrate": {"formula": "ZnGeP2", "space_group": "I-42d", "lattice_lengths_A": [5.432, 5.432, 10.681], "face": "(110)", "cells_in_the_ending": 1, "outer_planes_before_relaxing": "ZnGeP₂, ZnGeP₂ at 1.9 Å", "on_the_relaxed_bare_face": "each element's outermost atom lies at a depth of 0.0 Å for P, 0.7 Å for Zn and 0.7 Å for Ge", "hse06_gap_eV": 1.87, "r2scan_rvv10_gap_without_spin_orbit_coupling_eV": 1.39, "spin_orbit_coupling_included": true, "bare_ionisation_energy_eV": 5.7, "bare_electron_affinity_eV": 3.83}, "film": {"formula": "InGaSb2", "space_group": "P-4m2", "lattice_lengths_A": [4.445, 4.445, 6.388], "face": "(100)", "cells_in_the_ending": 1, "outer_planes_before_relaxing": "InSb, GaSb at 2.2 Å", "on_the_relaxed_bare_face": "each element's outermost atom lies at a depth of 0.0 Å for Sb, 0.7 Å for In and 2.4 Å for Ga", "note": "The lattice lengths are the unstrained crystal's, and the bare levels the strained film's.", "hse06_gap_eV": 0.11, "r2scan_rvv10_gap_without_spin_orbit_coupling_eV": 0.06, "spin_orbit_coupling_included": true, "bare_ionisation_energy_eV": 4.37, "bare_electron_affinity_eV": 4.26}, "fit": "3 cells of InGaSb₂(100) on 2 of ZnGeP₂(110), with [011] along [1-10], in 82.1 Å² and 156 atoms; the film is strained by −0.9% and −2.8% in the plane and +1.5% along its normal", "values": {"valence_offset_eV": 0.62, "conduction_offset_eV": -1.13, "work_of_separation_J_per_m2": 0.89, "shortest_distance_across_A": 2.55, "interface_dipole_eV": -0.7, "alignment": "straddling (type I), with the lower conduction edge in InGaSb₂ and the higher valence edge in InGaSb₂"}, "standard_errors": {"work_of_separation_J_per_m2": 0.01, "valence_offset_eV": 0.04, "conduction_offset_eV": 0.04, "interface_dipole_eV": 0.04, "shortest_distance_across_A": 0.09}, "definitions": {"valence_offset_eV": "The film's valence edge less the substrate's.", "conduction_offset_eV": "The film's conduction edge less the substrate's.", "work_of_separation_J_per_m2": "The energy to part the interface into two relaxed slabs, with the film still strained.", "shortest_distance_across_A": "The shortest distance between an atom of the substrate and one of the film.", "interface_dipole_eV": "How far joining raises the film's levels against the substrate's, from where a common vacuum level puts them.", "standard_errors": "Rough allowances for tied endings, a field in a slab, charge in r²SCAN's bands or a semimetal's gap on the k-mesh. They aren't statistical, and leave out the method's own error."}, "search": ["the learned potential PET-MAD, with D3's dispersion, relaxed 64 placings of 2 pairs of endings, and has a work of separation of 0.90 J/m² for this one", "ZnGeP₂ ends, before relaxing and in one cell of its face, in ZnGeP₂, ZnGeP₂ at 1.9 Å", "InGaSb₂ ends, before relaxing and in one cell of its face, in InSb, GaSb at 2.2 Å", "InGaSb₂'s indices are on its ordered cell's axes, and its (100) is the (110) face of its parent zincblende"], "other_endings": ["in the same DFT with InGaSb₂ ending in GaSb, InSb at 2.2 Å, which ranks 0.02 J/m² behind: valence offset +0.54 eV, conduction offset −1.22 eV, dipole −0.62 eV and work of separation 0.86 J/m², with a bare ionisation energy of 4.53 eV for InGaSb₂ and Ga–P nearest across (its joined cell's furthest atom, of Zn, moved 0.60 Å)", "another pair of endings ties with the first, in this ranking or in the potential's alone, so its values could have come first"], "bonding": "shortest distance across 2.55 Å (Sb–P, the film's atom first); contacts within 1.17 times their covalent radii and 0.7 Å of both atoms' shortest: Sb–P 2.4 per nm² at 2.55–2.60 Å, In–P 2.4 per nm² at 2.58–2.66 Å, In–Ge 2.4 per nm² at 2.61–2.79 Å, Sb–Zn 1.2 per nm² at 2.63 Å", "structure": {"cell_A": [[4.486, 6.237, 0.0], [-8.672, 6.237, 0.0], [0.0, 0.0, 57.6]], "symbols": "P Zn Ge P P Zn Ge P P Zn Ge P P Zn Ge P P Zn Ge P P Zn Ge P P Zn Ge P P Zn Ge P P Zn Ge P P Zn Ge P P Zn Ge P P Zn Ge P P Zn Ge P P Zn Ge P P Zn Ge P P Zn Ge P P Zn Ge P P Zn Ge P P Zn Ge P P Zn Ge P P Zn Ge P P Zn Ge P P Zn Ge P P Zn Ge P Ga Sb In Sb Ga Sb In Sb Ga Sb In Sb Ga Sb In Sb Ga Sb In Sb Ga Sb In Sb Ga Sb In Sb Ga Sb In Sb Ga Sb In Sb Ga Sb In Sb Ga Sb In Sb Ga Sb In Sb Ga Sb In Sb Ga Sb In Sb Ga Sb In Sb", "substrate_atoms": 96, "positions_from_the_learned_potential_A": [[-5.49, 8.64, 6.63], [-1.38, 3.27, 7.33], [-5.65, 6.55, 7.35], [-1.11, 5.59, 6.87], [2.27, 5.44, 8.86], [-6.38, 9.32, 8.77], [4.45, 6.24, 8.86], [0.05, 2.34, 8.92], [-1.04, 5.46, 10.79], [-5.4, 6.23, 10.82], [-1.04, 3.13, 10.81], [-5.34, 8.59, 10.8], [0.05, 2.35, 12.71], [0.0, 0.0, 12.73], [-6.43, 9.36, 12.73], [2.27, 5.44, 12.74], [-5.35, 8.56, 14.63], [-1.05, 3.12, 14.65], [-5.38, 6.24, 14.65], [-1.0, 5.47, 14.66], [2.29, 5.47, 16.55], [-6.43, 9.36, 16.57], [0.0, 0.0, 16.57], [0.03, 2.33, 16.58], [-1.02, 5.44, 18.47], [-5.38, 6.24, 18.49], [-1.05, 3.12, 18.49], [-5.34, 8.59, 18.5], [0.05, 2.35, 20.39], [0.0, 0.0, 20.41], [-6.43, 9.36, 20.41], [2.27, 5.44, 20.42], [-5.35, 8.56, 22.31], [-1.05, 3.12, 22.33], [-5.38, 6.24, 22.33], [-1.0, 5.47, 22.34], [2.34, 5.44, 24.2], [-6.35, 9.33, 24.29], [-8.62, 6.22, 24.28], [0.12, 2.3, 24.21], [-1.0, 5.42, 26.02], [1.15, 6.28, 25.99], [-1.06, 3.09, 26.01], [-5.33, 8.6, 26.3], [-0.13, 2.31, 27.97], [4.13, 6.22, 28.12], [2.08, 3.13, 28.13], [1.9, 5.46, 27.99], [1.09, 8.64, 6.63], [-3.47, 9.51, 7.33], [0.93, 6.55, 7.35], [-7.69, 5.59, 6.87], [-4.31, 5.44, 8.86], [0.19, 9.32, 8.77], [-2.12, 6.24, 8.86], [-2.05, 8.58, 8.92], [-3.13, 11.7, 10.79], [1.18, 6.23, 10.82], [-3.14, 9.37, 10.81], [-3.25, 2.36, 10.8], [-2.05, 8.59, 12.71], [-2.09, 6.24, 12.73], [0.15, 9.36, 12.73], [-4.31, 5.44, 12.74], [1.22, 8.56, 14.63], [-3.14, 9.36, 14.65], [1.2, 6.24, 14.65], [-7.58, 5.47, 14.66], [-4.29, 5.47, 16.55], [0.15, 9.36, 16.57], [-2.09, 6.24, 16.57], [-2.06, 8.56, 16.58], [-3.11, 11.68, 18.47], [1.2, 6.24, 18.49], [-3.14, 9.36, 18.49], [-3.24, 2.35, 18.5], [-2.05, 8.59, 20.39], [-2.09, 6.24, 20.41], [0.15, 9.36, 20.41], [-4.31, 5.44, 20.42], [1.22, 8.56, 22.31], [-3.14, 9.36, 22.33], [1.2, 6.24, 22.33], [-7.58, 5.47, 22.34], [-4.37, 5.51, 24.29], [0.06, 9.41, 24.16], [-2.16, 6.25, 24.22], [-2.12, 8.58, 24.31], [-3.16, 11.7, 26.31], [-5.42, 6.27, 26.36], [-3.1, 9.36, 26.3], [-3.23, 2.36, 25.95], [-1.71, 8.59, 28.12], [-1.91, 6.25, 27.99], [-3.91, 3.08, 28.02], [-4.09, 5.44, 28.16], [-4.04, 7.08, 50.09], [-1.84, 8.26, 50.97], [-1.79, 9.66, 48.49], [-4.07, 5.16, 48.31], [-4.05, 6.64, 46.12], [-1.84, 8.11, 46.12], [-1.79, 9.75, 43.87], [-4.08, 5.21, 43.86], [-4.05, 6.64, 41.61], [-1.84, 8.11, 41.61], [-1.79, 9.75, 39.36], [-4.08, 5.21, 39.35], [-4.05, 6.64, 37.1], [-1.84, 8.11, 37.1], [-1.78, 9.7, 34.82], [-4.08, 5.18, 34.87], [-4.1, 6.67, 32.67], [-1.86, 8.03, 32.58], [-1.95, 9.73, 30.42], [-4.06, 4.97, 30.67], [0.24, 0.84, 50.09], [-6.23, 8.26, 50.97], [-6.17, 9.66, 48.49], [-3.97, 11.4, 48.31], [0.24, 0.4, 46.12], [-6.23, 8.11, 46.12], [2.49, 3.51, 43.87], [-3.98, 11.45, 43.86], [0.24, 0.4, 41.61], [-6.23, 8.11, 41.61], [2.49, 3.51, 39.36], [-3.98, 11.45, 39.35], [0.24, 0.4, 37.1], [-6.23, 8.11, 37.1], [2.45, 3.56, 34.92], [-3.97, 11.4, 34.92], [0.2, 0.34, 32.73], [-6.31, 8.07, 32.76], [2.42, 3.6, 30.68], [-4.03, 11.5, 30.5], [0.34, 7.08, 50.09], [-1.94, 2.03, 50.97], [-1.89, 3.42, 48.49], [0.32, 5.16, 48.31], [0.34, 6.64, 46.12], [-1.94, 1.87, 46.12], [-1.89, 3.51, 43.87], [0.31, 5.21, 43.86], [0.34, 6.64, 41.61], [-1.94, 1.87, 41.61], [-1.89, 3.51, 39.36], [0.31, 5.21, 39.35], [0.34, 6.64, 37.1], [-1.94, 1.87, 37.1], [-1.85, 3.52, 34.81], [0.31, 5.29, 34.76], [0.42, 6.71, 32.43], [-1.86, 1.93, 32.47], [-1.8, 3.17, 29.89], [0.19, 5.49, 29.97]], "relaxed_positions_A": [[-5.49, 8.64, 6.63], [-1.38, 3.27, 7.33], [-5.65, 6.55, 7.35], [-1.11, 5.59, 6.87], [2.27, 5.44, 8.86], [-6.38, 9.32, 8.77], [4.45, 6.24, 8.86], [0.05, 2.34, 8.92], [-1.04, 5.46, 10.79], [-5.4, 6.23, 10.82], [-1.04, 3.13, 10.81], [-5.34, 8.59, 10.8], [0.05, 2.35, 12.71], [0.0, 0.0, 12.73], [-6.43, 9.36, 12.73], [2.27, 5.44, 12.74], [-5.35, 8.56, 14.63], [-1.05, 3.12, 14.65], [-5.38, 6.24, 14.65], [-1.0, 5.47, 14.66], [2.29, 5.47, 16.55], [-6.43, 9.36, 16.57], [0.0, 0.0, 16.57], [0.03, 2.33, 16.58], [-1.02, 5.44, 18.47], [-5.38, 6.24, 18.49], [-1.05, 3.12, 18.49], [-5.34, 8.59, 18.5], [0.05, 2.35, 20.39], [0.0, 0.0, 20.41], [-6.43, 9.36, 20.41], [2.27, 5.44, 20.42], [-5.35, 8.56, 22.31], [-1.05, 3.12, 22.33], [-5.38, 6.24, 22.33], [-1.0, 5.47, 22.34], [2.34, 5.44, 24.21], [-6.35, 9.33, 24.29], [-8.63, 6.21, 24.28], [0.12, 2.3, 24.21], [-0.99, 5.42, 26.03], [1.15, 6.3, 26.01], [-1.07, 3.09, 26.02], [-5.34, 8.59, 26.3], [-0.13, 2.31, 27.98], [4.15, 6.21, 28.12], [2.08, 3.17, 28.12], [1.89, 5.5, 28.04], [1.09, 8.64, 6.63], [-3.47, 9.51, 7.33], [0.93, 6.55, 7.35], [-7.69, 5.59, 6.87], [-4.31, 5.44, 8.86], [0.19, 9.32, 8.77], [-2.12, 6.24, 8.86], [-2.05, 8.58, 8.92], [-3.13, 11.7, 10.79], [1.18, 6.23, 10.82], [-3.14, 9.37, 10.81], [-3.25, 2.36, 10.8], [-2.05, 8.59, 12.71], [-2.09, 6.24, 12.73], [0.15, 9.36, 12.73], [-4.31, 5.44, 12.74], [1.22, 8.56, 14.63], [-3.14, 9.36, 14.65], [1.2, 6.24, 14.65], [-7.58, 5.47, 14.66], [-4.29, 5.47, 16.55], [0.15, 9.36, 16.57], [-2.09, 6.24, 16.57], [-2.06, 8.56, 16.58], [-3.11, 11.68, 18.47], [1.2, 6.24, 18.49], [-3.14, 9.36, 18.49], [-3.24, 2.35, 18.5], [-2.05, 8.59, 20.39], [-2.09, 6.24, 20.41], [0.15, 9.36, 20.41], [-4.31, 5.44, 20.42], [1.22, 8.56, 22.31], [-3.14, 9.36, 22.33], [1.2, 6.24, 22.33], [-7.58, 5.47, 22.34], [-4.37, 5.51, 24.29], [0.05, 9.42, 24.15], [-2.16, 6.25, 24.23], [-2.13, 8.58, 24.32], [-3.17, 11.68, 26.31], [-5.42, 6.25, 26.36], [-3.11, 9.34, 26.32], [-3.24, 2.38, 25.94], [-1.71, 8.6, 28.14], [-1.94, 6.28, 27.98], [-3.93, 3.1, 28.0], [-4.09, 5.46, 28.21], [-4.02, 7.08, 50.13], [-1.83, 8.27, 51.01], [-1.77, 9.66, 48.53], [-4.05, 5.16, 48.35], [-4.03, 6.64, 46.16], [-1.83, 8.11, 46.16], [-1.77, 9.75, 43.9], [-4.06, 5.21, 43.9], [-4.03, 6.64, 41.65], [-1.83, 8.11, 41.65], [-1.77, 9.75, 39.39], [-4.06, 5.21, 39.39], [-4.03, 6.64, 37.14], [-1.83, 8.11, 37.14], [-1.77, 9.7, 34.85], [-4.07, 5.17, 34.92], [-4.09, 6.65, 32.73], [-1.84, 8.01, 32.63], [-1.96, 9.7, 30.46], [-4.04, 4.95, 30.71], [0.26, 0.85, 50.13], [-6.21, 8.27, 51.01], [-6.15, 9.66, 48.53], [-3.95, 11.4, 48.35], [0.26, 0.4, 46.16], [-6.21, 8.11, 46.16], [2.51, 3.51, 43.9], [-3.96, 11.45, 43.9], [0.26, 0.4, 41.65], [-6.21, 8.11, 41.65], [2.51, 3.51, 39.39], [-3.96, 11.45, 39.39], [0.26, 0.4, 37.14], [-6.21, 8.11, 37.14], [2.46, 3.57, 34.96], [-3.95, 11.4, 34.96], [0.23, 0.35, 32.77], [-6.27, 8.07, 32.81], [2.45, 3.55, 30.68], [-4.01, 11.52, 30.53], [0.36, 7.08, 50.13], [-1.93, 2.03, 51.01], [-1.87, 3.43, 48.53], [0.34, 5.16, 48.35], [0.36, 6.64, 46.16], [-1.93, 1.88, 46.16], [-1.87, 3.51, 43.9], [0.33, 5.21, 43.9], [0.36, 6.64, 41.65], [-1.93, 1.88, 41.65], [-1.87, 3.51, 39.39], [0.33, 5.21, 39.39], [0.36, 6.64, 37.14], [-1.93, 1.88, 37.14], [-1.84, 3.52, 34.83], [0.33, 5.3, 34.79], [0.46, 6.71, 32.45], [-1.83, 1.95, 32.48], [-1.84, 3.1, 29.85], [0.21, 5.45, 30.02]], "largest_force_eV_per_A": 0.013}, "notes_on_the_results": {"warnings": ["r²SCAN inverts InGaSb₂'s bands, at least with spin–orbit coupling, so its shifts are those of its p and s levels at Γ, which were told apart once beforehand. Its edges are less sure for that."]}, "run_times": ["structure search with the learned potential PET-MAD and D3 (156 atoms): 314 s on 16 vCPUs (AMD EPYC).", "r²SCAN+rVV10 potentials and edges of a bulk crystal in our DFT code, 2 runs (4 to 8 atoms): 4 to 5 s each on 16 vCPUs (AMD EPYC).", "HSE06 band edges of a bulk crystal in our DFT code, 2 runs (4 to 8 atoms): 6 to 21 s each on 16 vCPUs (AMD EPYC).", "r²SCAN+rVV10 relaxation of a slab in our DFT code, 5 runs (60 to 156 atoms): 66 to 339 s each on 16 vCPUs (Intel Xeon).", "r²SCAN+rVV10 single point of a slab in our DFT code, 5 runs (60 to 156 atoms): 56 to 266 s each on 16 vCPUs (Intel Xeon)."]}